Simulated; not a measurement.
{"reaction": "Ru(tmm)(CO)2 + HCl → RuH(tmm)Cl(CO)2", "what": "Oxidative addition in the gas: the metal inserts into the Cl–H bond of HCl.", "abbreviations": {"tmm": "trimethylenemethane, C4H6"}, "about": "One reaction of two uncharged molecules in the gas. The first is a precursor for atomic layer or chemical vapour deposition, a fragment of one or the product of its earlier exchanges, and the other a co-reactant, etchant, by-product or radical that it may meet. Such reactions run where doses overlap, and are only analogues of those on a surface. The reaction was listed by rule, so the same pair may react faster in another way, and its molecules may never have been made. Each is taken as a monomer, though some, such as BH3 and many of Al's, dimerise. Formulas show which atoms are joined, and no multiple bonds.", "method": {"program": "PySCF 2.15.1, in Gaussian basis sets with density fitting. Elements beyond Kr have scalar-relativistic core potentials, and lighter ones no relativity.", "search": "The learned potential OrbMol-v2 searched each molecule's shapes, conformers and spins. It sought the path from random guesses with the bonds half made, and by drawing the free molecules together, and followed each saddle down on both sides. Isomers of one complex are taken to interconvert freely.", "structures": "The lowest few forms of each molecule and the lowest path's saddles were relaxed in ωB97X-D3(BJ), in def2-TZVP with def2-SVP on C and H. So were that path's intermediates, and the reactants' complex and the deepest one where the potential binds them by over 34 kJ/mol, in one whole spin. That functional also gave the harmonic vibrations (by finite differences), the dipoles, the Mayer bond orders and the Hirshfeld charges, whose free atoms are spherical, spin-restricted Hartree–Fock ones."}, "no_result": "No minimum was found in which RuH(tmm)Cl(CO)2 stays as it's written. In ωB97X-D3(BJ) the lowest of its 2 starts relaxed to a form in which a new C–H bond has formed and a ligand has left the Ru. So no path was sought.", "run_times": ["search over shapes, conformers and spins, with the learned potential OrbMol-v2, 3 runs (2 to 17 atoms): 10 to 121 s each on 4 vCPUs (AMD EPYC).", "ωB97X-D3(BJ) relaxations and vibrations, and single points in four functionals, in PySCF, 2 runs (15 to 17 atoms): 821 to 1,134 s each on 8 vCPUs (AMD EPYC).", "ωB97X-D3(BJ) relaxations and vibrations, and single points in four functionals, in PySCF (2 atoms): 8 s on 4 vCPUs (AMD EPYC)."]}